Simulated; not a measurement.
{"series": "Pairs of Al on a site of C with a defect on a site of C in diamond, at the charge -1", "what_changes": "the partner", "about": "These values are gathered from the members' own records, and the series may have further members that aren't given here. A pair of members is compared in the methods that have both. The methods disagree on it if two put it in opposite orders, each by more than any stated margin, and it's otherwise too close to tell if one is within that margin. Signs are counted likewise. A percentage is null where the mean size is within the margin. Agreement between methods doesn't show that they're right.", "quantities": [{"quantity": "the relaxation volume with the Fermi level tied to the valence band's edge, in Å³", "methods_and_checks": ["Plane-wave PAW DFT, from supercells' stresses, with each method on its own lattice. Against measurements, and as a share of their mean size, HSE06 missed the volumes of 12 dopants in Si, Ge, GaAs and diamond by 20% on average, the pressure shifts of 16 levels in Si, Ge, GaAs and InP by 19%, and the traceless dipoles of 6 defects in Si and diamond by 26%, with every clear sign right. Most of those levels' shifts are largely the band's own. No other host was checked, and so no oxide or nitride."], "members": [{"member": "Al on a site of C", "note": "In the search this pair lay above its separated parts at every Fermi level, so it isn't bound, and would last only while they can't move.", "HSE06": 17.8, "DD-r²SCAN": 17.8, "r²SCAN": 18.1}, {"member": "B on a site of C", "HSE06": 11.4, "DD-r²SCAN": 11.5, "r²SCAN": 11.6}, {"member": "Be on a site of C", "HSE06": 9.9, "DD-r²SCAN": 9.9, "r²SCAN": 10.1}, {"member": "Ge on a site of C", "note": "In the search this pair lay above its separated parts at every Fermi level, so it isn't bound, and would last only while they can't move.", "HSE06": 20.7, "DD-r²SCAN": 20.8, "r²SCAN": 21.2}, {"member": "Mg on a site of C", "HSE06": 16.5, "DD-r²SCAN": 16.5, "r²SCAN": 16.9}, {"member": "N on a site of C", "HSE06": 11.3, "DD-r²SCAN": 11.4, "r²SCAN": 11.5}, {"member": "O on a site of C", "HSE06": 11.2, "DD-r²SCAN": 11.3, "r²SCAN": 11.5}, {"member": "S on a site of C", "HSE06": 18.7, "DD-r²SCAN": 18.9, "r²SCAN": 19.3}, {"member": "Si on a site of C", "note": "In the search this pair lay above its separated parts at every Fermi level, so it isn't bound, and would last only while they can't move.", "HSE06": 19.3, "DD-r²SCAN": 19.4, "r²SCAN": 19.7}, {"member": "Sn on a site of C", "note": "In the search this pair lay above its separated parts at every Fermi level, so it isn't bound, and would last only while they can't move.", "HSE06": 24.6, "DD-r²SCAN": 24.7, "r²SCAN": 25.2}, {"member": "a vacancy of C", "HSE06": 4.8, "DD-r²SCAN": 4.9, "r²SCAN": 4.8}], "agreement": {"margin": 0.7, "all methods": {"on_each_member's_sign": {"agree": 11, "disagree": 0}, "on_each_pair's_order": {"agree": 51, "disagree": 0, "too_close_to_tell": 4}}, "DD-r²SCAN against HSE06": {"on_each_member's_sign": {"agree": 11, "disagree": 0}, "on_each_pair's_order": {"agree": 51, "disagree": 0, "too_close_to_tell": 4}, "mean_difference": 0.0818, "mean_absolute_difference_as_percent_of_the_mean_size": 0.5, "mean_absolute_difference_in_changes_between_members_as_percent_of_their_mean_size": 0.9}, "r²SCAN against HSE06": {"on_each_member's_sign": {"agree": 11, "disagree": 0}, "on_each_pair's_order": {"agree": 51, "disagree": 0, "too_close_to_tell": 4}, "mean_difference": 0.336, "mean_absolute_difference_as_percent_of_the_mean_size": 2.2, "mean_absolute_difference_in_changes_between_members_as_percent_of_their_mean_size": 3.2}}}]}